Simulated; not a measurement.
{"formula": "BaPd2O3", "space_group": "I4_1/amd", "property": "phonon spectrum", "method": {"name": "harmonic phonons by finite displacements in r²SCAN", "program": "The DFT code for the forces and phonopy 4.13 for the interpolation, with our own scripts for the force constants and sums", "known_error": "In our tests of r²SCAN on insulators without moments, the highest optical frequency at Γ, without any longitudinal shift, was typically 1.3% from the measured one (91 crystals) and the entropy at 298 K 1.2% (62), with nine in ten within about 6 and 4%, but one soft polar mode was 30% too low."}, "notes": ["The force constants are from frozen waves at 4 distinct wavevectors, on a superlattice that is at least 11 Å across.", "The LO–TO splitting is from Born charges and ε∞ found by perturbation theory with r²SCAN.", "The optical frequencies at Γ are without the shift of the longitudinal modes.", "The sums over the modes are given whether or not the crystal survives to each temperature, and leave out anharmonicity and thermal expansion.", "An instability between the calculated wavevectors could be missed, as could a weak one to a uniform strain.", "The Debye temperature is that of a Debye spectrum with the same mean frequency, and can lie far from the usual one, which rests on the sound waves.", "The dispersion's lines are in the reciprocal axes of the conventional cell, and run from Γ up to the wave that doubles the primitive cell. A point with * is interpolated, which is least sure for the lowest branches, and can make a real mode imaginary. At ζ = 0 the longitudinal modes have their shift for that direction.", "Wavevectors q are in the reciprocal axes of the conventional cell.", "The remaining notes are on the crystal's structure and ground state.", "In our tests on compounds of Rh, Ir, Pd, Pt or Au with oxygen or a halogen, the gap in r²SCAN was typically 30 to 50% narrower than HSE06's, which may itself be too wide."], "values": {"has_imaginary_modes": false, "highest_frequency_cm-1": 680, "optical_frequencies_at_gamma_cm-1": [62, 62, 65, 65, 90, 90, 107, 119, 119, 122, 127, 165, 196, 208, 208, 260, 260, 271, 319, 467, 467, 473, 473, 476, 500, 508, 522, 524, 524, 613, 613, 627, 656], "highest_longitudinal_frequency_at_gamma_cm-1": 680, "frequencies_at_zone_boundary_cm-1": {"q = (0, 0, 1)": [43, 43, 46, 46, 59, 59, 80, 80, 108, 108, 111, 111, 144, 144, 148, 148, 190, 190, 265, 265, 291, 291, 460, 460, 482, 482, 487, 487, 540, 540, 542, 542, 581, 581, 658, 658], "q = (1/2, 0, 1/2)": [45, 51, 59, 66, 78, 79, 104, 108, 110, 113, 133, 144, 150, 157, 166, 191, 196, 201, 210, 220, 286, 300, 465, 471, 480, 482, 491, 509, 511, 531, 551, 563, 577, 603, 638, 653], "q = (1/2, 1/2, 0)": [58, 58, 73, 73, 84, 84, 99, 99, 131, 131, 137, 137, 167, 167, 182, 182, 220, 220, 236, 236, 241, 241, 471, 471, 489, 489, 503, 503, 523, 523, 563, 563, 590, 590, 640, 640]}, "dispersion_cm-1": {"(ζ, 0, 0)": {"ζ = 0": [0, 0, 0, 62, 62, 65, 90, 90, 93, 107, 119, 122, 125, 127, 165, 196, 208, 214, 260, 269, 271, 319, 467, 473, 473, 476, 500, 508, 508, 522, 524, 524, 613, 627, 631, 656], "ζ = 1/2*": [35, 50, 58, 75, 78, 83, 100, 103, 113, 117, 120, 142, 150, 160, 169, 192, 206, 208, 208, 213, 287, 297, 465, 475, 479, 480, 494, 499, 525, 527, 551, 553, 577, 610, 639, 650], "ζ = 1": [43, 43, 46, 46, 59, 59, 80, 80, 108, 108, 111, 111, 144, 144, 148, 148, 190, 190, 265, 265, 291, 291, 460, 460, 482, 482, 487, 487, 540, 540, 542, 542, 581, 581, 658, 658]}, "(ζ, ζ, 0)": {"ζ = 0": [0, 0, 0, 62, 62, 65, 90, 90, 93, 107, 119, 122, 125, 127, 165, 196, 208, 214, 260, 269, 271, 319, 467, 473, 473, 476, 500, 508, 508, 522, 524, 524, 613, 627, 631, 656], "ζ = 1/4*": [38, 48, 69, 72, 73, 76, 91, 108, 118, 118, 130, 133, 133, 161, 176, 184, 186, 215, 241, 251, 266, 288, 463, 479, 481, 489, 496, 498, 518, 521, 539, 551, 595, 619, 632, 650], "ζ = 1/2": [58, 58, 73, 73, 84, 84, 99, 99, 131, 131, 137, 137, 167, 167, 182, 182, 220, 220, 236, 236, 241, 241, 471, 471, 489, 489, 503, 503, 523, 523, 563, 563, 590, 590, 640, 640]}, "(0, 0, ζ)": {"ζ = 0": [0, 0, 0, 62, 62, 65, 65, 90, 90, 119, 119, 122, 127, 129, 165, 196, 208, 208, 260, 260, 280, 319, 467, 467, 473, 473, 476, 508, 522, 524, 524, 553, 613, 613, 627, 680], "ζ = 1/2*": [26, 26, 55, 55, 63, 63, 83, 87, 87, 114, 114, 115, 123, 132, 159, 182, 199, 199, 262, 262, 281, 308, 461, 461, 479, 479, 489, 496, 513, 531, 531, 560, 599, 599, 638, 674], "ζ = 1": [43, 43, 46, 46, 59, 59, 80, 80, 108, 108, 111, 111, 144, 144, 148, 148, 190, 190, 265, 265, 291, 291, 460, 460, 482, 482, 487, 487, 540, 540, 542, 542, 581, 581, 658, 658]}}, "density_of_states": {"bin_width_cm-1": 40, "percent_of_modes": [1, 13, 14, 10, 8, 6, 6, 3, 0, 0, 0, 7, 12, 8, 5, 4, 4]}, "mean_frequency_cm-1": 297, "mean_frequency_by_element_cm-1": {"Ba": 82, "Pd": 200, "O": 433}, "debye_temperature_of_the_mean_frequency_K": 570, "widest_gap_cm-1": 141, "branch_groups": [{"branches": 22, "range_cm-1": [0, 319], "kinetic_energy_percent": {"Pd": 49, "Ba": 27, "O": 24}}, {"branches": 14, "range_cm-1": [460, 680], "kinetic_energy_percent": {"O": 91}}], "zero_point_energy_meV_per_atom": 55.2, "vibrational_free_energy_meV_per_atom": {"50 K": 55, "100 K": 51, "200 K": 37, "298 K": 14, "600 K": -94, "1000 K": -294}, "vibrational_entropy_J_per_K_mol_atoms": {"50 K": 3.2, "100 K": 9.0, "200 K": 18.7, "298 K": 26.1, "600 K": 41.6, "1000 K": 53.9}, "isochoric_heat_capacity_J_per_K_mol_atoms": {"50 K": 5.8, "100 K": 11.0, "200 K": 17.0, "298 K": 20.2, "600 K": 23.5, "1000 K": 24.4}, "isochoric_specific_heat_at_298_K_J_per_g_K": 0.305, "mean_on_site_force_constant_N_per_m": {"Ba": 63, "Pd": 356, "O": 206}, "rms_displacement_along_one_axis_at_298_K_Å": {"Ba": 0.109, "Pd": 0.076, "O": 0.106}, "rms_displacement_along_one_axis_at_0_K_Å": {"Ba": 0.041, "Pd": 0.034, "O": 0.06}, "rms_displacement_by_axis_at_298_K_Å": {"Ba": {"c": 0.086, "perpendicular to c": 0.119}, "Pd": {"c": 0.068, "perpendicular to c": 0.079}, "O": {"c": 0.077, "perpendicular to c": 0.118}}}, "structure": {"origin_choice": 2, "cell": {"a": 5.927, "c": 10.767}, "sites": [["Ba", "4a", 0, 0.75, 0.125], ["Pd", "8d", 0, 0, 0.5], ["O", "4b", 0, 0.25, 0.375], ["O", "8e", 0, 0.25, 0.1212]], "relaxed_in": "r²SCAN", "starting_structure": "a guess, made by putting other elements into another crystal's structure, and relaxing or resizing it with learned potentials"}, "ground_state": {"method": "r²SCAN", "program": "dft", "energy_above_hull_meV_per_atom": 9, "magnetic_order": "none"}, "notes_on_the_results": {"notes": ["The zone's boundary is listed only where a wave doubles the cell. The softest mode there has 52% of its kinetic energy on Ba, 37% on Pd and 10% on O, and moves the atoms mostly perpendicular to c. Ba moves furthest.", "The remaining notes are on the crystal's structure and ground state.", "The crystal's relaxation began in space group P4_12_12 with 24 atoms in the primitive cell, and ended within 0.03 Å of the higher symmetry of space group I4_1/amd."]}, "run_times": {"this_property": ["r²SCAN single point, 11 runs (12 atoms, 128 k-points): 10 to 28 s each on 4 vCPUs (AMD EPYC), summing to 4.4 min.", "r²SCAN single point, 21 runs (24 atoms, 64 k-points): 16 to 26 s each on 16 vCPUs (AMD EPYC), summing to 6.9 min.", "r²SCAN DFPT permittivity and Born charges with their ground state (12 atoms, 147 k-points, further k-points of its own for the field's response): 16 s on 16 vCPUs (AMD EPYC).", "phonopy, phonon spectrum and thermal properties from given force constants (12 atoms): 3 s on 4 vCPUs (AMD EPYC).", "phonopy, phonon density of states from given force constants (12 atoms): 2 s on 4 vCPUs (AMD EPYC).", "phonopy, phonon dispersion from given force constants (12 atoms): 2 s on 4 vCPUs (AMD EPYC).", "Together these used 2.2 vCPU-hours."]}}